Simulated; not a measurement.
{"series": "Thermal ALD from TiF4 and AlH3(N(CH3)3)", "what_changes": "the film or its face", "about": "These values are gathered from the members' own records, and the series may have further members that aren't given here. A pair of members is compared in the methods that have both. The methods disagree on it if two put it in opposite orders, each by more than any stated margin, and it's otherwise too close to tell if one is within that margin. Signs are counted likewise. A percentage is null where the mean size is within the margin. Agreement between methods doesn't show that they're right.", "quantities": [{"quantity": "the width of the film's window of self-limited growth up to 400 °C, in K (25 for each temperature in it)", "methods_and_checks": ["Our own mean-field simulations of thermal ALD on one face of the film, every 25 °C from 50 to 650 °C, with rate constants from plane-wave DFT: rev-vdW-DF2's structures and vibrations, and each functional's single points. Doses are 10 Pa of the precursor for 2 s and 100 Pa of each co-reactant for 10 s. optB88-vdW is close kin to rev-vdW-DF2, and RPBE has no dispersion, which can give a molecule a false barrier to landing. The model has only the film's own surface and buries free carbon only where a quantity says so, so it can miss the decomposition that ends a real window. It assumes that by-products never return, so that an uphill cycle can run, that a dose of Si or B limits itself, and that just one layer of a compound film can react in a cycle, and mixes freely. It also assumes that H and a co-reactant's own species don't crowd the precursor's, though in DFT's layers they do. Many windows rest on that, so a note gives rev-vdW-DF2's value with shared crowding where it differs. Each cycle has its own list of steps, whose choice can change a carbon-bearing precursor's growth hundreds of times, and decide whether there is any. A full layer can jam, since a step's products need their whole size in it, which can give a false lack of growth. Growth can be very sensitive to those sizes: making one residue 7% smaller cut one cycle's a hundredfold, and giving fragments that differ only in H their own sizes, in place of one, moved some onsets by over 200 K, in several functionals alike. Growth counts as the film's where it's near its composition, the precursor doesn't go on depositing with its residues, and no one foreign solid stays favoured, with over one atom a nm² of its foreign elements on the face, through all the doses (in unlimited growth, the precursor's) of the last cycle, or of most of the last ones where they swing. One usually is after some dose, so a real film may be impure. Growth doesn't count as self-limited where a longer dose of the precursor, or of a co-reactant with Al or Zn, was found to raise the deposit steeply, to several layers. All four functionals put every checked deposition from a halide, a carbonyl or RuO4 too far uphill, by about half of its enthalpy's mean size, so a lack of growth, or etching, may be false even where they agree. This model missed our pass mark against published processes (70% of each outcome right, and temperatures within 50 K, better than guessing their median and 75% in order). So did an earlier version, whose cases guided its changes. It ran at its own doses, on flat faces, and is fitted to no case, but wasn't built blind to any. Growth counted, self-limited or not, at any temperature that the paper tried, unless one foreign solid stayed favoured. The figures are rev-vdW-DF2's. Its new cases are too few for a pass. Of 6 processes that grew the metal, it grew it in 3, but all of those are just old cases with one more dose. In 6 that grew an oxide or a nitride, it grew no metal, but nothing else either. For 7 precursors, its temperatures of decomposition were a mean 219 K from the published ones (42% of the absolute temperature; +162 K with its sign), or 120 K (23%; +40 K) if their carbon can become graphite, against 85 K for guessing their median. Many of the published ones are only upper bounds, and one is disputed. On the old cases, which are no test of the changes, it grew the metal in 19 of the 24 that did (RPBE in 4, and rev-vdW-DF2 in 2 if every adsorbate crowds every other), and wrongly in 3 of the 11 that didn't. It was off by 78 K (16%; +58 K) in 18 lowest reported temperatures of growth, against 47 K for guessing, and by 267 K (50%; +255 K) in 8 of decomposition, or 126 K (24%; +37 K) with graphite, against 86 K. Temperatures outside 50 to 650 °C count as those ends, and without graphite 9 of the 15 precursors didn't decompose below 650 °C. Most of the processes that grew the metal burn the ligands of Ru, Rh or Ir, and none confirms the model's growth from a chloride, or of a silicide or an aluminide. The model also missed our pass mark on published processes for Co, Cu, Ni, Pt, W and four nitrides, with no silicide or aluminide among them. They were listed beforehand, but the model was then changed after runs on closely related cycles, and a few weren't calculated. In rev-vdW-DF2 it grew the metal in 13 of 15 that did (7 if every adsorbate crowds every other, and 4 in RPBE), though two of those were only a Cu precursor's own decomposition. The count stayed at 13 until more of nitrogen's steps were added, which made it 14, but that came after these results had been seen, so the gain is no test. It grew the metal in just 2 of 12 more that had been set aside as poorer tests. It grew a conducting nitride in 2 of 10 that did, and only from 450 °C. Of 28 that gave an oxide, another nitride or nothing, it wrongly grew the conductor in 11 (4 with that crowding), and nothing in 14. With O₂ or O₃ as the only co-reactant, all 12 processes of Co, Cu, Ni and W really gave oxides, but it gave the metal in 7. It was off by a mean 122 K (23% of the absolute temperature; +89 K with its sign) in 11 lowest reported temperatures of growth, most of all on the nitrides, against 79 K for guessing their median. In 11 temperatures of decomposition, many only bounds and none on Cu or Ni, it was off by 264 K (51%; +264 K), or 135 K (26%; +84 K) with graphite, against 66 K. Those figures count as 650 °C the 2 that didn't grow below that, and the 7 that didn't decompose (1 with graphite)."], "members": [{"member": "Al₃Ti(110)", "note": "No calculated solid limits how fast AlH2F, AlH3 and AlHF2 can leave, so that volatility is assumed. AlF or AlF3 or TiF3 leaves as fast as its vapour pressure in the model allows at 275 to 450 °C in rev-vdW-DF2; 375 to 575 °C in r²SCAN+rVV10; 250 to 425 °C in optB88-vdW; 150 to 225 °C in RPBE. That rate is an upper bound, and the pressure can be several powers of ten off, so any etching, onset or end of growth there is unsure. In rev-vdW-DF2 at 375 to 400 °C a dose converts or removes nearly all of the main solid in the one layer within reach, so with a deeper reach it might go on. Near or below the simulated amounts of N*, DFT's layers rebuild the face or react, so their saturation is unsure, and a real face may go on reacting.", "rev-vdW-DF2": 0.0, "r²SCAN+rVV10": 0.0, "optB88-vdW": 0.0, "RPBE": 0.0}, {"member": "γ-TiAl(110)", "note": "No calculated solid limits how fast AlH3, AlHF2 and AlH2F can leave, so that volatility is assumed. AlF or AlF3 or TiF3 leaves as fast as its vapour pressure in the model allows at 275 to 450 °C in rev-vdW-DF2; 375 to 625 °C in r²SCAN+rVV10; 275 to 475 °C in optB88-vdW; 175 to 200 °C in RPBE. That rate is an upper bound, and the pressure can be several powers of ten off, so any etching, onset or end of growth there is unsure. In rev-vdW-DF2 at 275 to 400 °C a dose converts or removes nearly all of the main solid in the one layer within reach, so with a deeper reach it might go on.", "rev-vdW-DF2": 0.0, "r²SCAN+rVV10": 0.0, "optB88-vdW": 0.0, "RPBE": 0.0}], "agreement": {"margin": 25.0, "all methods but RPBE": {"on_each_member's_sign": {"agree": 0, "disagree": 0, "too_close_to_tell": 2}, "on_each_pair's_order": {"agree": 0, "disagree": 0, "too_close_to_tell": 1}}, "all methods": {"on_each_member's_sign": {"agree": 0, "disagree": 0, "too_close_to_tell": 2}, "on_each_pair's_order": {"agree": 0, "disagree": 0, "too_close_to_tell": 1}}, "r²SCAN+rVV10 against rev-vdW-DF2": {"on_each_member's_sign": {"agree": 0, "disagree": 0, "too_close_to_tell": 2}, "on_each_pair's_order": {"agree": 0, "disagree": 0, "too_close_to_tell": 1}, "mean_difference": 0.0, "mean_absolute_difference_as_percent_of_the_mean_size": null, "mean_absolute_difference_in_changes_between_members_as_percent_of_their_mean_size": null}, "optB88-vdW against rev-vdW-DF2": {"on_each_member's_sign": {"agree": 0, "disagree": 0, "too_close_to_tell": 2}, "on_each_pair's_order": {"agree": 0, "disagree": 0, "too_close_to_tell": 1}, "mean_difference": 0.0, "mean_absolute_difference_as_percent_of_the_mean_size": null, "mean_absolute_difference_in_changes_between_members_as_percent_of_their_mean_size": null}, "RPBE against rev-vdW-DF2": {"on_each_member's_sign": {"agree": 0, "disagree": 0, "too_close_to_tell": 2}, "on_each_pair's_order": {"agree": 0, "disagree": 0, "too_close_to_tell": 1}, "mean_difference": 0.0, "mean_absolute_difference_as_percent_of_the_mean_size": null, "mean_absolute_difference_in_changes_between_members_as_percent_of_their_mean_size": null}}}]}